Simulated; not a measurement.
{"series": "Wet etching by water, helped by H₃PO₄, with 3 further water molecules: B⁻–OSiH₃, with OH or F on the centre", "what_changes": "the number of F groups on the centre", "about": "These values are gathered from the members' own records, and the series may have further members that aren't given here. A pair of members is compared in the methods that have both. The methods disagree on it if two put it in opposite orders, each by more than any stated margin, and it's otherwise too close to tell if one is within that margin. Signs are counted likewise. A percentage is null where the mean size is within the margin. Agreement between methods doesn't show that they're right.", "quantities": [{"quantity": "the free-energy barrier at 25 °C, in kJ/mol, as the largest rise from the separate reactants, their complex or an intermediate", "methods_and_checks": ["Each cluster is a free molecule, whose name gives the bond that breaks after a dash, or as atoms 1 and 2 of its SMILES, and one step's rate isn't a film's etch rate. The functionals' values are def2-TZVPD single points by PySCF 2.15.1, in SMD water unless another continuum is named, on B3LYP-D4's structures, which a learned potential proposed, and with B3LYP-D4's vibrations. Any CCSD(T) is Psi4 1.11's DLPNO, with MP2's correction to the basis limit and ωB97M-V's solvation. The separate reactants are the cluster alone, and the etchant with its waters, each at 1 mol/L but for water, which is pure. Every method's barrier is along the path whose top is the lowest found by ωB97M-V, though it may start from a minimum beside that path, and every method's highest free energy is on that same path, which needn't be the lowest by the other methods. These calculations missed their check against measurements. ωB97M-V's barriers are 13 kJ/mol (17%) off on average for molecules in water, and order 49 of 53 clearly different pairs rightly, but its differences are about as far off as the measured ones are large. Against films' etch rates it's 27 kJ/mol (30%) off for Si, Ge and their compounds, and 44 (54%) too low for metals' oxides. It orders only 24 of 35 clear pairs of films rightly, and wrongly makes nitride faster than silica in dilute HF, and Ge slower than Si in H₂O₂.", "Water's own path also runs in such a bath, so a barrier above water's doesn't mean that this etchant slows the step."], "members": [{"member": "[B(OH)₃–OSiH₃]⁻", "note": "Dissociative.", "ωB97M-V": 41.4, "PBE0-D3(BJ)": 47.1, "r²SCAN-D4": 44.7, "LC-ωPBE-D3(BJ)": 46.2, "ωB97M-V in C-PCM": 46.7}, {"member": "[B(OH)₂F–OSiH₃]⁻", "note": "Dissociative.", "ωB97M-V": 25.9, "PBE0-D3(BJ)": 32.9, "r²SCAN-D4": 26.7, "LC-ωPBE-D3(BJ)": 34.1, "ωB97M-V in C-PCM": 27.1}, {"member": "[B(OH)F₂–OSiH₃]⁻", "note": "Dissociative.", "ωB97M-V": 69.3, "PBE0-D3(BJ)": 68.1, "r²SCAN-D4": 64.5, "LC-ωPBE-D3(BJ)": 77.9, "ωB97M-V in C-PCM": 72.3}, {"member": "[BF₃–OSiH₃]⁻", "note": "Direct.", "ωB97M-V": 121.3, "PBE0-D3(BJ)": 130.5, "r²SCAN-D4": 118.4, "LC-ωPBE-D3(BJ)": 138.1, "ωB97M-V in C-PCM": 125.9}], "agreement": {"margin": 4.0, "all methods": {"on_each_member's_sign": {"agree": 4, "disagree": 0}, "on_each_pair's_order": {"agree": 6, "disagree": 0}}, "PBE0-D3(BJ) against ωB97M-V": {"on_each_member's_sign": {"agree": 4, "disagree": 0}, "on_each_pair's_order": {"agree": 6, "disagree": 0}, "mean_difference": 5.18, "mean_absolute_difference_as_percent_of_the_mean_size": 9.0, "mean_absolute_difference_in_changes_between_members_as_percent_of_their_mean_size": 10.3}, "r²SCAN-D4 against ωB97M-V": {"on_each_member's_sign": {"agree": 4, "disagree": 0}, "on_each_pair's_order": {"agree": 6, "disagree": 0}, "mean_difference": -0.9, "mean_absolute_difference_as_percent_of_the_mean_size": 4.6, "mean_absolute_difference_in_changes_between_members_as_percent_of_their_mean_size": 8.9}, "LC-ωPBE-D3(BJ) against ωB97M-V": {"on_each_member's_sign": {"agree": 4, "disagree": 0}, "on_each_pair's_order": {"agree": 6, "disagree": 0}, "mean_difference": 9.6, "mean_absolute_difference_as_percent_of_the_mean_size": 14.9, "mean_absolute_difference_in_changes_between_members_as_percent_of_their_mean_size": 11.6}, "ωB97M-V in C-PCM against ωB97M-V": {"on_each_member's_sign": {"agree": 4, "disagree": 0}, "on_each_pair's_order": {"agree": 6, "disagree": 0}, "mean_difference": 3.53, "mean_absolute_difference_as_percent_of_the_mean_size": 5.5, "mean_absolute_difference_in_changes_between_members_as_percent_of_their_mean_size": 4.4}}}, {"quantity": "the path's highest free energy above the separate reactants at 25 °C, in kJ/mol", "methods_and_checks": ["Each cluster is a free molecule, whose name gives the bond that breaks after a dash, or as atoms 1 and 2 of its SMILES, and one step's rate isn't a film's etch rate. The functionals' values are def2-TZVPD single points by PySCF 2.15.1, in SMD water unless another continuum is named, on B3LYP-D4's structures, which a learned potential proposed, and with B3LYP-D4's vibrations. Any CCSD(T) is Psi4 1.11's DLPNO, with MP2's correction to the basis limit and ωB97M-V's solvation. The separate reactants are the cluster alone, and the etchant with its waters, each at 1 mol/L but for water, which is pure. Every method's barrier is along the path whose top is the lowest found by ωB97M-V, though it may start from a minimum beside that path, and every method's highest free energy is on that same path, which needn't be the lowest by the other methods. These calculations missed their check against measurements. ωB97M-V's barriers are 13 kJ/mol (17%) off on average for molecules in water, and order 49 of 53 clearly different pairs rightly, but its differences are about as far off as the measured ones are large. Against films' etch rates it's 27 kJ/mol (30%) off for Si, Ge and their compounds, and 44 (54%) too low for metals' oxides. It orders only 24 of 35 clear pairs of films rightly, and wrongly makes nitride faster than silica in dilute HF, and Ge slower than Si in H₂O₂.", "Water's own path also runs in such a bath, so a barrier above water's doesn't mean that this etchant slows the step."], "members": [{"member": "[B(OH)₃–OSiH₃]⁻", "ωB97M-V": 4.6, "PBE0-D3(BJ)": -0.4, "r²SCAN-D4": -3.2, "LC-ωPBE-D3(BJ)": 10.9, "ωB97M-V in C-PCM": -4.5}, {"member": "[B(OH)₂F–OSiH₃]⁻", "ωB97M-V": 25.1, "PBE0-D3(BJ)": 21.5, "r²SCAN-D4": 16.3, "LC-ωPBE-D3(BJ)": 34.1, "ωB97M-V in C-PCM": 15.9}, {"member": "[B(OH)F₂–OSiH₃]⁻", "ωB97M-V": 69.3, "PBE0-D3(BJ)": 66.9, "r²SCAN-D4": 59.9, "LC-ωPBE-D3(BJ)": 77.9, "ωB97M-V in C-PCM": 72.3}, {"member": "[BF₃–OSiH₃]⁻", "ωB97M-V": 121.3, "PBE0-D3(BJ)": 130.5, "r²SCAN-D4": 118.4, "LC-ωPBE-D3(BJ)": 138.1, "ωB97M-V in C-PCM": 125.9}], "agreement": {"margin": 4.0, "all methods": {"on_each_member's_sign": {"agree": 3, "disagree": 1}, "on_each_pair's_order": {"agree": 6, "disagree": 0}}, "PBE0-D3(BJ) against ωB97M-V": {"on_each_member's_sign": {"agree": 3, "disagree": 0, "too_close_to_tell": 1}, "on_each_pair's_order": {"agree": 6, "disagree": 0}, "mean_difference": -0.45, "mean_absolute_difference_as_percent_of_the_mean_size": 9.2, "mean_absolute_difference_in_changes_between_members_as_percent_of_their_mean_size": 11.1}, "r²SCAN-D4 against ωB97M-V": {"on_each_member's_sign": {"agree": 3, "disagree": 0, "too_close_to_tell": 1}, "on_each_pair's_order": {"agree": 6, "disagree": 0}, "mean_difference": -7.22, "mean_absolute_difference_as_percent_of_the_mean_size": 13.1, "mean_absolute_difference_in_changes_between_members_as_percent_of_their_mean_size": 5.2}, "LC-ωPBE-D3(BJ) against ωB97M-V": {"on_each_member's_sign": {"agree": 4, "disagree": 0}, "on_each_pair's_order": {"agree": 6, "disagree": 0}, "mean_difference": 10.2, "mean_absolute_difference_as_percent_of_the_mean_size": 18.5, "mean_absolute_difference_in_changes_between_members_as_percent_of_their_mean_size": 8.1}, "ωB97M-V in C-PCM against ωB97M-V": {"on_each_member's_sign": {"agree": 3, "disagree": 1}, "on_each_pair's_order": {"agree": 6, "disagree": 0}, "mean_difference": -2.67, "mean_absolute_difference_as_percent_of_the_mean_size": 11.8, "mean_absolute_difference_in_changes_between_members_as_percent_of_their_mean_size": 13.6}}}]}